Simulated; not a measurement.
{"formula": "Sr2Ni5Sn4", "space_group": "C2/m", "property": "plasma frequency and Fermi velocity", "method": {"name": "r²SCAN", "program": "The DFT code and BoltzTraP2 26.3.1", "known_error": "In our tests on 28 metals, its plasma frequencies missed the measured ones by 13% in the median and were mostly too high, most of all in the magnets Fe and FeSn, at 1.7 and 2.6 times the measured."}, "notes": ["BoltzTraP2 interpolated the bands from 1909 irreducible k-points. The sums over the Fermi surface are at 300 K, without spin–orbit coupling. The plasma frequency is Drude's, unscreened. All electrons are taken to have one mean free path λ, which isn't calculated. Correlations that make electrons heavier are left out."], "caution": "The crystal's structure or ground state is in some doubt; see the notes after the results.", "structure": {"cell": {"a": 12.778, "b": 4.207, "c": 9.23, "beta": 113.45}, "sites": [["Sr", "4i", 0.311, 0, 0.3407], ["Ni", "2a", 0, 0, 0], ["Ni", "4i", 0.1424, 0, 0.8901], ["Ni", "4i", 0.4822, 0, 0.7992], ["Sn", "4i", 0.0411, 0, 0.3537], ["Sn", "4i", 0.3506, 0, 0.9434]], "relaxed_in": "r²SCAN", "starting_structure": "a guess, made by putting other elements into a known structure and scaling its cell"}, "values": {"plasma_frequency_eV": 3.33, "rms_fermi_velocity_1e5_m_per_s": 4.4, "resistivity_times_mean_free_path_1e-16_ohm_m2": 20.4, "lowest_plasma_frequency_eV": 2.34, "highest_plasma_frequency_eV": 4.44, "resistivity_times_mean_free_path_along_best_axis_1e-16_ohm_m2": 11.9, "resistivity_times_mean_free_path_along_worst_axis_1e-16_ohm_m2": 40.7}, "ground_state": {"method": "r²SCAN", "program": "dft", "energy_above_hull_meV_per_atom": 48, "magnetic_order": "none"}, "notes_on_the_results": {"notes": ["The plasma frequency is 4.44 eV along b, 2.85 at 11° from a and 2.34 at 11° from the normal to the ab plane, with a root mean square of 3.33. On their own k-mesh, these sums have 0.45 states per eV and atom at the Fermi level.", "The resistivity times λ is 11.9 × 10⁻¹⁶ Ω m² along b, 25.7 along a and 40.7 normal to the ab plane, with a harmonic mean of 20.4.", "The remaining notes are on the crystal's structure and ground state.", "The crystal's relaxation moved far from the starting structure."]}, "run_times": {"this_property": ["r²SCAN single point with band energies, 8 runs (11 atoms, 240 k-points): from 15 s (bands at 111 k-points) to 36 s (bands at 320 k-points) on 16 vCPUs (AMD EPYC), summing to 3.9 min.", "BoltzTraP2, band interpolation and Boltzmann transport, 4 runs (11 atoms, 6 bands): from 3 s (111 irreducible k-points) to 15 s (1,909 irreducible k-points) on 4 vCPUs (Intel Xeon), summing to 28 s.", "Together these used 64 vCPU-minutes."]}}